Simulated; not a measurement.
{"subject": "Diffusion of B as an interstitial along the Σ5 (310)[001] symmetric tilt boundary of RhAl (CsCl type)", "series": ["Interstitials diffusing along the Σ5 (310)[001] symmetric tilt boundary of RhAl (CsCl type), in which the moving element changes", "Diffusion of B as an interstitial along grain boundaries of RhAl (CsCl type), in which the boundary changes"], "method": "Plane-wave PAW r²SCAN, at a cutoff of 450 eV, with no spin–orbit coupling, zero-point energy, tunnelling or entropy. The periodic cell has 156 sites and one defect, 8.9 Å from its images. Its size is fixed, as are the atoms at its second boundary, 12.7 Å away. The perfect crystal's cell has 128 sites, and meshes that are about as dense. The perfect crystal's lowest form was also relaxed in r²SCAN in a cell of 432 sites. That changes its lowest energy by -0.13 eV in r²SCAN, and the segregation energies count from there. PBEsol and RPBE take r²SCAN's change. The perfect crystal's barriers are still the smaller cell's. A learned potential proposed the defect's forms and the hops between them, some of several atoms at once, within about 4.5 Å of the boundary. An optimiser of ours then relaxed on r²SCAN's forces the forms that might be lowest, and the forms and saddles of the lowest routes, aiming at 0.03 eV/Å, on 5 k-points and with a Gaussian smearing of 0.25 eV. Those runs had no spin. Hops in which atoms pass from site to site in a ring round the cell, or that take an antisite about half its width from the rest of the defect, were left out. Each relaxed hop was traced from end to end, in steps that move no atom by more than about 1 Å, so a short one may have no points but its ends and its top. No frequencies were calculated. Each energy is a single point on 27 k-points, with a search for lower electronic states, extrapolated from a smearing of 0.15 eV. There the program solves a few k-points and interpolates to the rest, and the search's trials take a coarser mesh. The other methods are such single points on r²SCAN's deciding structures, on 27 k-points, scaled to their own volume of RhAl: PBEsol (360 eV, lengths × 0.9977) and RPBE (360 eV, lengths × 1.0142). Lengths, charges and moments are r²SCAN's. A route is a chain of hops that carries B on without end, at least partly along the named direction, and its migration barrier is its highest point over that defect's lowest form. Each migration barrier counts from the lowest state in its own cell, so where the boundary binds the mover it can have a higher one than the crystal and still carry more.", "known_errors": "In random cases without a gap, a second search, twice as hard and on another potential, changed the easiest direction's value by 0.03 eV on average (2% of the mean value), and by over 0.1 eV in 4 of 32, and the other direction's by 0.02 eV on average (1% of the mean value), and by over 0.1 eV in 3 of 32. In tests, mostly of metals' grain boundaries, a new search in a cell of about twice the area changed the easiest direction's value by 0.15 eV on average (8% of the mean value), and by over 0.1 eV in 7 of 12, and the other direction's by 0.13 eV on average (6% of the mean value), and by over 0.1 eV in 3 of 11. One ordered boundary or interface at 0 K isn't a real one, which is more disordered and has many routes. ", "lab_check": "Too few measurements could be compared to pass or fail our migration barriers in conducting compounds. The mean error of r²SCAN was 1.56 eV for 3 loosely measured activation energies of guests in films of TiN (205% of their size, with all of ours too high). Such measurements disagree widely, and a film may have open gaps between its grains.", "clean_boundary": {"method": "r²SCAN", "crystal": "CsCl type", "sigma": 5, "disorientation_deg": 36.87, "energy_J_m2": 1.503, "excess_volume_A": 0.47, "work_of_separation_J_m2": 3.5, "roomiest_hole_radius_A": 2.24, "roomiest_hole_radius_in_the_bulk_A": 1.67, "repeat_in_coincidence_cells": 1, "found_by": "A search of 1,000 trials on interatomic potentials, ranked by the learned PET-MAD, varied the grains' slide, the boundary's number of atoms and its repeat, at the crystal's composition. r²SCAN relaxed the lowest candidates, and this is the lowest of those that ended soundly, or the simplest that ties with it."}, "in_the_perfect_crystal": [{"defect": "B as an interstitial", "searched": {"PET-MAD": {"starts": 23, "forms": 2, "paths": 13}, "r²SCAN": {"forms": 2, "paths": 1}}, "forms": [{"form": "A", "B": {"neighbours_A": {"Rh": [1.83, 1.83], "Al": [2.2, 2.2, 2.2, 2.2]}, "next_atom_beyond_those_A": 3.32, "Voronoi_volume_A3": 8.9, "Bader_charge_e": -0.87}, "over_the_lowest_form_eV": {"r²SCAN": 0.0}}, {"form": "B", "B": {"neighbours_A": {"Al": [1.94, 1.94], "Rh": [2.1, 2.1, 2.1, 2.1]}, "next_atom_beyond_those_A": 3.35, "Voronoi_volume_A3": 8.6, "Bader_charge_e": -1.17, "moment_muB": 0.24}, "over_the_lowest_form_eV": {"r²SCAN": 0.37}}], "main_hops": [{"hop": 1, "between_forms": ["B", "A"], "atoms_that_move_A": [["B", 1.49]], "B_at_the_top": {"neighbours_A": {"Al": [1.97, 1.98], "Rh": [1.99, 1.99, 2.36, 2.38]}, "next_atom_beyond_those_A": 2.83, "Voronoi_volume_A3": 9.1, "Bader_charge_e": -1.05, "moment_muB": 0.22}, "top_over_its_two_ends_eV": {"r²SCAN": [0.28, 0.65]}, "top_over_the_lowest_form_eV": {"r²SCAN": 0.65}}], "lowest_route_in_any_direction": {"hops_in_a_repeat": 2, "repeat_A": 2.98, "highest_hop": 1, "migration_barrier_eV": {"r²SCAN": 0.65, "PBEsol": 0.56, "RPBE": 0.59}}}], "at_the_boundary": [{"defect": "B as an interstitial", "searched": {"PET-MAD": {"starts": 117, "forms": 23, "paths": 52}, "r²SCAN": {"forms": 6, "paths": 6, "further_tops_looked_at": 6}}, "forms": [{"form": "A", "B": {"height_A": 0.0, "neighbours_A": {"Rh": [2.2, 2.2, 2.2, 2.2, 2.38, 2.38], "Al": [2.3, 2.3]}, "next_atom_beyond_those_A": 2.93, "Voronoi_volume_A3": 9.8}, "over_the_lowest_form_eV": {"r²SCAN": 0.0}}, {"form": "B", "B": {"height_A": 0.0, "neighbours_A": {"Rh": [2.23, 2.24, 2.66], "Al": [2.24, 2.25, 2.25, 2.25, 2.45, 2.46]}, "next_atom_beyond_those_A": 3.61, "Voronoi_volume_A3": 9.9}, "over_the_lowest_form_eV": {"r²SCAN": 1.13}}, {"form": "C", "B": {"height_A": 1.4, "neighbours_A": {"Rh": [1.93, 2.09, 2.2], "Al": [2.09, 2.1, 2.55, 2.55]}, "next_atom_beyond_those_A": 3.12, "Voronoi_volume_A3": 10.0}, "over_the_lowest_form_eV": {"r²SCAN": 2.77}}, {"form": "D", "B": {"height_A": 0.02, "neighbours_A": {"Rh": [2.0, 2.0, 2.23, 2.29], "Al": [2.09, 2.09]}, "next_atom_beyond_those_A": 3.44, "Voronoi_volume_A3": 9.8}, "over_the_lowest_form_eV": {"r²SCAN": 2.89}}, {"form": "E", "B": {"height_A": 1.18, "neighbours_A": {"Rh": [1.9, 2.03, 2.39], "Al": [2.18, 2.19, 2.37, 2.49]}, "next_atom_beyond_those_A": 2.93, "Voronoi_volume_A3": 9.8}, "over_the_lowest_form_eV": {"r²SCAN": 3.07}}], "main_hops": [{"hop": 1, "between_forms": ["A", "A"], "atoms_that_move_A": [["B", 2.98]], "B_at_the_top": {"height_A": 0.0, "neighbours_A": {"Rh": [2.03, 2.03, 2.03], "Al": [2.34, 2.34]}, "next_atom_beyond_those_A": 2.77, "Voronoi_volume_A3": 11.3}, "top_over_its_two_ends_eV": {"r²SCAN": [0.95, 0.95]}, "top_over_the_lowest_form_eV": {"r²SCAN": 0.95}}, {"hop": 2, "between_forms": ["A", "C"], "atoms_that_move_A": [["B", 2.53]], "B_at_the_top": {"height_A": 1.1, "neighbours_A": {"Rh": [1.91, 2.02, 2.44], "Al": [2.1, 2.11]}, "next_atom_beyond_those_A": 2.94, "Voronoi_volume_A3": 11.6}, "top_over_its_two_ends_eV": {"r²SCAN": [2.9, 0.13]}, "top_over_the_lowest_form_eV": {"r²SCAN": 2.9}}, {"hop": 3, "between_forms": ["C", "E"], "atoms_that_move_A": [["B", 0.98]], "B_at_the_top": {"height_A": 1.18, "neighbours_A": {"Rh": [1.9, 2.03, 2.39], "Al": [2.18, 2.19, 2.37, 2.49]}, "next_atom_beyond_those_A": 2.93, "Voronoi_volume_A3": 9.8}, "top": "Its higher end, as no barrier was found between the two.", "top_over_its_two_ends_eV": {"r²SCAN": [0.29, 0.0]}, "top_over_the_lowest_form_eV": {"r²SCAN": 3.07}}, {"hop": 4, "between_forms": ["B", "D"], "atoms_that_move_A": [["B", 2.33]], "B_at_the_top": {"height_A": 0.01, "neighbours_A": {"Al": [1.98, 1.98], "Rh": [2.17, 2.18, 2.3, 2.32]}, "next_atom_beyond_those_A": 3.37, "Voronoi_volume_A3": 10.5, "moment_muB": 0.19}, "top_over_its_two_ends_eV": {"r²SCAN": [2.0, 0.24]}, "top_over_the_lowest_form_eV": {"r²SCAN": 3.13}}, {"hop": 5, "between_forms": ["E", "B"], "atoms_that_move_A": [["B", 2.7]], "B_at_the_top": {"height_A": 0.85, "neighbours_A": {"Rh": [2.0, 2.18], "Al": [2.02, 2.14, 2.38]}, "next_atom_beyond_those_A": 2.65, "Voronoi_volume_A3": 10.7}, "top_over_its_two_ends_eV": {"r²SCAN": [0.21, 2.15]}, "top_over_the_lowest_form_eV": {"r²SCAN": 3.28}}], "lowest_route_along_[001]": {"hops_in_a_repeat": 1, "repeat_A": {"[001]": 2.98, "[1-30]": 0.0}, "highest_hop": 1, "migration_barrier_eV": {"r²SCAN": 0.95, "PBEsol": 1.02, "RPBE": 0.87}}, "lowest_route_along_[1-30]": {"hops_in_a_repeat": 5, "repeat_A": {"[001]": 2.98, "[1-30]": 9.42}, "highest_hop": 5, "migration_barrier_eV": {"r²SCAN": 3.28, "PBEsol": 3.27, "RPBE": 2.96}}}], "result": {"in the perfect crystal": {"migration_barrier_eV": {"r²SCAN": 0.65, "PBEsol": 0.56, "RPBE": 0.59}}, "along [001]": {"migration_barrier_eV": {"r²SCAN": 0.95, "PBEsol": 1.02, "RPBE": 0.87}}, "along [1-30]": {"migration_barrier_eV": {"r²SCAN": 3.28, "PBEsol": 3.27, "RPBE": 2.96}}, "segregation_energy_eV_negative_if_bound": {"r²SCAN": -4.55, "PBEsol": -4.56, "RPBE": -4.0}, "easiest_top_over_the_lowest_state_in_the_perfect_crystal_eV": {"r²SCAN": -3.6, "PBEsol": -3.54, "RPBE": -3.13}, "easiest_direction_less_the_perfect_crystal_eV": {"r²SCAN": 0.31, "PBEsol": 0.46, "RPBE": 0.28}, "agreement": "The methods agree on the sign. In r²SCAN, PBEsol and RPBE the migration barrier is higher along the boundary. They span 0.18 eV, or 39% of the largest.", "with_the_segregation_energy_counted": {"about": "That difference plus the segregation energy is the change in the activation energy of the flux that this defect carries, while it's dilute and in equilibrium with the perfect crystal. A strongly bound one soon fills its sites, and then gains less. Another defect may carry more.", "easiest_direction_less_the_perfect_crystal_eV": {"r²SCAN": -4.24, "PBEsol": -4.1, "RPBE": -3.72}, "agreement": "The methods agree on the sign. In r²SCAN, PBEsol and RPBE that flux has a lower activation energy along the boundary. They span 0.52 eV, or 12% of the largest."}, "log10_rates": {"about": "The common logarithm of (kT/h) exp(−E/kT), per second, with that migration barrier as E. The prefactor is assumed, and entropies and correlation are left out, so it may be off by a few powers of ten. It's for a defect that is already there.", "at_100_C": {"easiest direction": {"r²SCAN": 0.1, "PBEsol": -0.9, "RPBE": 1.1, "spread": 2.0}, "perfect crystal": {"r²SCAN": 4.1, "PBEsol": 5.3, "RPBE": 4.9, "spread": 1.2}}, "at_400_C": {"easiest direction": {"r²SCAN": 6.0, "PBEsol": 5.5, "RPBE": 6.6, "spread": 1.1}, "perfect crystal": {"r²SCAN": 8.3, "PBEsol": 9.0, "RPBE": 8.7, "spread": 0.7}}}}, "structures": {"of": "B as an interstitial, at the boundary, relaxed in r²SCAN", "cell_A": [[8.9356, 0.0, 0.0], [0.0, 9.419, 0.0], [0.0, 0.0, 25.4271]], "boundary_at_z_A": 12.71, "symbols": "Al Rh Rh Al Al Al Al Rh Al Rh Rh Al Al Al Al Rh Al Rh Rh Al Al Al Al Rh Rh Rh Al Al Rh Al Rh Rh Al Al Rh Rh Al Rh Al Al Rh Rh Al Al Rh Al Rh Rh Al Al Rh Rh Al Al Rh Al Rh Rh Al Al Rh Rh Al Rh Al Al Rh Rh Rh Rh Al Al Rh Al Rh Rh Al Al Rh Rh Al Rh Al Al Rh Rh Al Al Rh Al Rh Rh Al Al Rh Rh Al Al Rh Al Rh Rh Al Al Rh Rh Al Rh Al Al Rh Rh Rh Rh Al Al Rh Al Rh Rh Al Al Rh Rh Al Rh Al Al Rh Rh Al Al Rh Al Rh Rh Al Al Rh Rh Al Al Rh Al Rh Rh Al Al Rh Rh Al Rh Al Al Rh Rh B", "lowest_form_A": [[1.49, 8.92, 0.0], [0.0, 4.36, 0.0], [0.0, 1.32, 1.29], [1.49, 6.07, 1.3], [1.49, 3.24, 1.94], [1.49, 3.24, 23.49], [1.49, 6.07, 24.12], [0.0, 1.32, 24.13], [4.47, 8.92, 0.0], [2.98, 4.36, 0.0], [2.98, 1.32, 1.29], [4.47, 6.07, 1.3], [4.47, 3.24, 1.94], [4.47, 3.24, 23.49], [4.47, 6.07, 24.12], [2.98, 1.32, 24.13], [7.45, 8.92, 0.0], [5.96, 4.36, 0.0], [5.96, 1.32, 1.29], [7.45, 6.07, 1.3], [7.45, 3.24, 1.94], [7.45, 3.24, 23.49], [7.45, 6.07, 24.12], [5.96, 1.32, 24.13], [0.0, 7.96, 2.07], [0.0, 5.1, 3.05], [1.49, 0.44, 3.05], [1.49, 7.06, 3.96], [0.0, 2.35, 4.01], [1.49, 4.2, 4.94], [0.0, 8.94, 4.94], [-0.0, 6.11, 5.85], [1.49, 1.42, 5.86], [1.49, 8.0, 6.82], [-0.0, 3.3, 6.83], [-0.0, 0.48, 7.74], [1.49, 5.2, 7.74], [-0.01, 7.07, 8.67], [1.49, 2.35, 8.73], [1.49, 8.99, 9.62], [-0.01, 4.3, 9.62], [-0.0, 1.45, 10.64], [1.49, 6.12, 10.6], [1.49, 3.37, 11.41], [0.04, 8.05, 11.4], [1.49, 0.56, 12.71], [0.03, 5.16, 12.72], [0.04, 8.05, 14.03], [1.49, 3.37, 14.02], [1.49, 6.13, 14.83], [0.0, 1.45, 14.79], [-0.0, 4.3, 15.81], [1.49, 8.99, 15.81], [1.49, 2.35, 16.7], [-0.0, 7.07, 16.76], [1.49, 5.2, 17.7], [0.0, 0.48, 17.69], [0.0, 3.3, 18.6], [1.49, 8.0, 18.61], [1.49, 1.42, 19.57], [0.0, 6.11, 19.58], [0.0, 8.93, 20.48], [1.49, 4.2, 20.49], [0.0, 2.35, 21.42], [1.49, 7.06, 21.47], [1.49, 0.45, 22.38], [0.0, 5.1, 22.38], [-0.0, 7.96, 23.36], [2.98, 7.96, 2.07], [2.98, 5.1, 3.05], [4.47, 0.44, 3.05], [4.47, 7.06, 3.96], [2.98, 2.35, 4.01], [4.47, 4.2, 4.94], [2.98, 8.94, 4.94], [2.98, 6.11, 5.85], [4.47, 1.42, 5.86], [4.47, 8.0, 6.82], [2.98, 3.3, 6.83], [2.98, 0.48, 7.74], [4.47, 5.2, 7.74], [2.98, 7.07, 8.67], [4.47, 2.35, 8.73], [4.48, 8.98, 9.63], [2.98, 4.3, 9.62], [2.98, 1.45, 10.64], [4.49, 6.17, 10.74], [4.46, 3.36, 11.41], [2.94, 8.05, 11.4], [4.44, 0.46, 12.72], [2.95, 5.16, 12.72], [2.94, 8.05, 14.03], [4.46, 3.36, 14.02], [4.49, 6.17, 14.69], [2.98, 1.45, 14.79], [2.99, 4.3, 15.81], [4.48, 8.98, 15.8], [4.47, 2.35, 16.7], [2.99, 7.07, 16.76], [4.47, 5.2, 17.69], [2.98, 0.48, 17.69], [2.98, 3.3, 18.6], [4.47, 8.0, 18.61], [4.47, 1.42, 19.57], [2.98, 6.11, 19.58], [2.98, 8.93, 20.48], [4.47, 4.2, 20.49], [2.98, 2.35, 21.42], [4.47, 7.06, 21.47], [4.47, 0.45, 22.38], [2.98, 5.1, 22.38], [2.98, 7.96, 23.36], [5.96, 7.96, 2.07], [5.96, 5.1, 3.05], [7.45, 0.45, 3.05], [7.45, 7.06, 3.96], [5.96, 2.35, 4.01], [7.45, 4.2, 4.94], [5.96, 8.93, 4.94], [5.96, 6.11, 5.84], [7.45, 1.42, 5.86], [7.44, 8.0, 6.82], [5.96, 3.3, 6.84], [5.96, 0.48, 7.74], [7.44, 5.2, 7.74], [5.96, 7.06, 8.67], [7.44, 2.35, 8.73], [7.43, 8.98, 9.63], [5.96, 4.3, 9.64], [5.96, 1.46, 10.64], [7.43, 6.17, 10.74], [7.45, 3.36, 11.41], [5.96, 8.09, 11.4], [7.47, 0.46, 12.71], [5.96, 5.05, 12.72], [5.96, 8.1, 14.02], [7.46, 3.36, 14.02], [7.43, 6.17, 14.69], [5.96, 1.46, 14.8], [5.96, 4.3, 15.79], [7.43, 8.98, 15.8], [7.44, 2.35, 16.7], [5.96, 7.06, 16.76], [7.44, 5.2, 17.69], [5.96, 0.48, 17.69], [5.96, 3.3, 18.59], [7.44, 8.0, 18.61], [7.45, 1.42, 19.57], [5.96, 6.11, 19.58], [5.96, 8.93, 20.49], [7.45, 4.2, 20.49], [5.96, 2.35, 21.42], [7.45, 7.06, 21.47], [7.45, 0.45, 22.38], [5.96, 5.1, 22.38], [5.96, 7.96, 23.36], [1.49, 7.04, 12.72]], "top_of_the_easiest_route_A": [[1.49, 8.92, 0.0], [0.0, 4.36, 0.0], [0.0, 1.32, 1.29], [1.49, 6.07, 1.3], [1.49, 3.24, 1.94], [1.49, 3.24, 23.49], [1.49, 6.07, 24.12], [0.0, 1.32, 24.13], [4.47, 8.92, 0.0], [2.98, 4.36, 0.0], [2.98, 1.32, 1.29], [4.47, 6.07, 1.3], [4.47, 3.24, 1.94], [4.47, 3.24, 23.49], [4.47, 6.07, 24.12], [2.98, 1.32, 24.13], [7.45, 8.92, 0.0], [5.96, 4.36, 0.0], [5.96, 1.32, 1.29], [7.45, 6.07, 1.3], [7.45, 3.24, 1.94], [7.45, 3.24, 23.49], [7.45, 6.07, 24.12], [5.96, 1.32, 24.13], [0.0, 7.96, 2.07], [0.0, 5.11, 3.06], [1.49, 0.44, 3.05], [1.49, 7.06, 3.96], [0.0, 2.35, 4.02], [1.49, 4.2, 4.94], [0.0, 8.93, 4.95], [-0.0, 6.11, 5.86], [1.49, 1.42, 5.86], [1.49, 8.0, 6.83], [-0.0, 3.3, 6.84], [-0.0, 0.48, 7.74], [1.48, 5.2, 7.76], [-0.0, 7.08, 8.7], [1.49, 2.35, 8.73], [1.51, 8.99, 9.61], [-0.01, 4.3, 9.66], [-0.01, 1.47, 10.62], [1.49, 6.15, 10.68], [1.56, 3.28, 11.38], [0.03, 8.15, 11.38], [1.5, 0.52, 12.72], [0.01, 4.69, 12.71], [0.04, 8.15, 14.05], [1.56, 3.28, 14.05], [1.5, 6.15, 14.75], [-0.01, 1.47, 14.82], [-0.0, 4.3, 15.77], [1.52, 8.99, 15.81], [1.49, 2.36, 16.7], [0.0, 7.08, 16.73], [1.48, 5.2, 17.67], [0.0, 0.48, 17.69], [0.0, 3.3, 18.58], [1.49, 8.0, 18.6], [1.49, 1.42, 19.57], [0.0, 6.11, 19.57], [0.0, 8.93, 20.48], [1.49, 4.2, 20.48], [0.0, 2.35, 21.41], [1.49, 7.06, 21.46], [1.49, 0.45, 22.38], [0.0, 5.11, 22.37], [-0.0, 7.96, 23.35], [2.98, 7.96, 2.07], [2.98, 5.1, 3.05], [4.47, 0.44, 3.05], [4.47, 7.06, 3.96], [2.98, 2.35, 4.01], [4.47, 4.2, 4.94], [2.98, 8.93, 4.95], [2.98, 6.11, 5.85], [4.47, 1.42, 5.86], [4.47, 7.99, 6.82], [2.98, 3.3, 6.84], [2.98, 0.48, 7.74], [4.47, 5.21, 7.75], [2.98, 7.06, 8.68], [4.47, 2.35, 8.73], [4.47, 8.94, 9.64], [2.99, 4.3, 9.63], [2.99, 1.43, 10.62], [4.47, 6.17, 10.78], [4.46, 3.34, 11.41], [2.97, 8.08, 11.41], [4.47, 0.47, 12.72], [2.94, 5.09, 12.72], [2.98, 8.08, 14.02], [4.46, 3.34, 14.02], [4.47, 6.17, 14.66], [3.0, 1.43, 14.81], [2.99, 4.3, 15.8], [4.47, 8.94, 15.79], [4.47, 2.35, 16.7], [2.98, 7.06, 16.75], [4.47, 5.21, 17.68], [2.99, 0.48, 17.69], [2.98, 3.3, 18.59], [4.47, 7.99, 18.6], [4.47, 1.42, 19.57], [2.98, 6.11, 19.58], [2.98, 8.93, 20.48], [4.47, 4.2, 20.49], [2.98, 2.35, 21.41], [4.47, 7.06, 21.46], [4.47, 0.45, 22.38], [2.98, 5.1, 22.37], [2.98, 7.96, 23.35], [5.96, 7.96, 2.07], [5.96, 5.1, 3.05], [7.45, 0.44, 3.05], [7.45, 7.06, 3.96], [5.96, 2.35, 4.01], [7.45, 4.2, 4.94], [5.96, 8.93, 4.94], [5.96, 6.11, 5.85], [7.44, 1.42, 5.86], [7.44, 8.0, 6.83], [5.96, 3.3, 6.84], [5.95, 0.48, 7.74], [7.45, 5.21, 7.76], [5.96, 7.05, 8.68], [7.44, 2.36, 8.73], [7.42, 8.98, 9.62], [5.95, 4.31, 9.64], [5.94, 1.43, 10.61], [7.47, 6.16, 10.79], [7.36, 3.28, 11.39], [5.97, 8.07, 11.41], [7.46, 0.48, 12.72], [5.94, 5.07, 12.72], [5.98, 8.07, 14.02], [7.36, 3.28, 14.04], [7.47, 6.16, 14.64], [5.94, 1.43, 14.82], [5.95, 4.31, 15.79], [7.42, 8.98, 15.81], [7.44, 2.36, 16.7], [5.96, 7.06, 16.75], [7.46, 5.21, 17.66], [5.95, 0.48, 17.69], [5.96, 3.3, 18.59], [7.44, 8.0, 18.6], [7.45, 1.42, 19.57], [5.96, 6.11, 19.58], [5.96, 8.93, 20.48], [7.45, 4.2, 20.49], [5.96, 2.35, 21.41], [7.45, 7.06, 21.46], [7.45, 0.45, 22.38], [5.96, 5.1, 22.38], [5.96, 7.96, 23.35], [0.46, 6.68, 12.72]]}, "run_times": ["search for forms and paths on the learned potential PET-MAD (157 atoms): 1,600 s on 16 vCPUs (AMD EPYC).", "r²SCAN relaxations of forms, paths and saddles in the DFT code, 8 runs (157 atoms): 14 to 115 s each on one H100.", "force constants on the learned potential PET-MAD, from which DFT's optimiser starts, 6 runs (157 atoms): 46 to 272 s each on 8 vCPUs (AMD EPYC, Intel Xeon).", "search for forms and paths on the learned potential PET-MAD, 9 runs (129 to 157 atoms): 2 to 365 s each on 8 vCPUs (AMD EPYC, Intel Xeon).", "r²SCAN single point, with a search for lower electronic states, in the DFT code, 16 runs (129 to 433 atoms): 29 to 142 s each on one H100.", "PBEsol stresses of the perfect crystal, for its lattice, in the DFT code (2 atoms): 10 s on 16 vCPUs (AMD EPYC).", "PBEsol single point, with a search for lower electronic states, in the DFT code, 5 runs (129 to 157 atoms): 19 to 30 s each on one H100.", "RPBE stresses of the perfect crystal, for its lattice, in the DFT code (2 atoms): 8 s on 16 vCPUs (AMD EPYC).", "RPBE single point, with a search for lower electronic states, in the DFT code, 5 runs (129 to 157 atoms): 20 to 27 s each on one H100.", "r²SCAN single point, with a search for lower electronic states, in the DFT code (156 atoms): 38 s on one H200.", "PBEsol single point, with a search for lower electronic states, in the DFT code (156 atoms): 18 s on one H200.", "RPBE single point, with a search for lower electronic states, in the DFT code (156 atoms): 21 s on one H200.", "r²SCAN relaxations of forms, paths and saddles in the DFT code, 3 runs (129 atoms): 247 to 603 s each on 8 vCPUs (AMD EPYC, AMD EPYC 9755, Intel Xeon 6975P-C).", "r²SCAN single point, with a search for lower electronic states, in the DFT code (128 atoms): 207 s on 16 vCPUs (AMD EPYC).", "PBEsol single point, with a search for lower electronic states, in the DFT code (128 atoms): 87 s on 16 vCPUs (AMD EPYC).", "RPBE single point, with a search for lower electronic states, in the DFT code (128 atoms): 80 s on 16 vCPUs (AMD EPYC).", "r²SCAN relaxation (129 atoms): 87 s on 8 vCPUs (AMD EPYC).", "r²SCAN relaxation (433 atoms): 17 s on one H100."]}